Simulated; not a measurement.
{"material": "amorphous Si₅₈Al₂₅La₁₇ oxynitride with 39% N", "family": "silicate, aluminate and oxynitride glasses", "design": {"Al": 25, "Mg": 0, "Sr": 0, "La": 17, "Y": 0, "Sc": 0, "Ta": 0, "Ti": 0, "nitrogen": 39}, "nominal_atomic_percent": {"Si": 23.22, "Al": 10.01, "La": 6.81, "O": 36.58, "N": 23.39}, "method": "One small cell of this glass, which a learned potential quenched from the melt. r²SCAN in the DFT code relaxed the atoms without spin, in a cell whose volume the potential had set, and HSE06 was run on the result. A gap lies between a cell's highest filled and lowest empty levels at Γ, so tail and defect states count. The formation energy is from the elements' crystals and O₂ and N₂ molecules, with no correction. The quench is many orders of magnitude faster than any real melt's, and the glass has no hydrogen or pores, so a deposited film may be denser or lighter. This composition may crystallise, unmix or lose nitrogen when it is really melted.", "check_against_measurements": "None of these values has been checked against measurements.", "atoms_in_the_cell": {"Al": 8, "La": 5, "N": 19, "O": 29, "Si": 19}, "shows_crystalline_order": false, "formation_energy_ev_per_atom": -2.321, "r2scan_gap_ev": 2.759, "hse06_gap_ev": 3.88, "relaxation": {"converged": true, "steps": 7, "energy_change_ev": -0.191, "largest_force_left_ev_per_angstrom": 0.061}, "structure_from_the_learned_potential": {"cubic_cell_side_angstrom": 10.115, "positions_angstrom": {"Al": [[8.062, 7.869, 7.4], [6.512, 9.572, 6.252], [6.441, 3.74, 4.664], [4.848, 5.446, 8.599], [5.387, 1.839, 7.371], [8.269, 4.498, 1.319], [3.179, 0.18, 7.148], [8.181, 0.962, 8.437]], "La": [[0.036, 0.833, 1.666], [0.041, 0.234, 5.51], [3.163, 3.087, 2.481], [6.653, 8.58, 0.184], [7.874, 4.117, 7.42]], "N": [[3.894, 1.425, 8.353], [9.692, 1.055, 9.498], [6.245, 5.567, 4.483], [1.457, 6.766, 5.806], [0.008, 6.862, 1.034], [5.006, 2.057, 0.854], [2.469, 0.655, 1.073], [2.603, 7.758, 0.514], [2.532, 9.463, 5.527], [4.059, 7.102, 5.124], [7.392, 9.542, 7.883], [7.32, 2.934, 1.233], [4.382, 9.468, 0.022], [8.556, 8.911, 2.232], [2.173, 6.345, 2.989], [3.545, 8.854, 2.925], [7.631, 6.201, 1.971], [3.147, 8.386, 7.712], [6.789, 2.118, 8.622]], "O": [[0.687, 4.543, 4.533], [3.236, 4.871, 8.438], [4.79, 6.415, 2.454], [5.997, 3.059, 6.213], [1.056, 9.738, 3.415], [8.843, 6.199, 6.73], [4.964, 7.045, 9.327], [5.586, 2.875, 3.374], [6.574, 7.775, 6.22], [5.909, 4.415, 9.504], [9.75, 8.421, 6.931], [6.57, 0.495, 2.515], [9.23, 1.98, 7.188], [8.239, 7.259, 9.11], [0.574, 6.413, 8.493], [6.379, 8.087, 3.41], [5.069, 0.392, 6.329], [8.227, 3.651, 4.742], [2.804, 2.872, 0.154], [3.051, 1.39, 3.803], [0.968, 3.4, 8.523], [5.639, 5.613, 7.064], [9.723, 6.878, 3.741], [1.461, 0.964, 7.361], [7.634, 9.912, 4.842], [8.854, 4.848, 9.774], [10.105, 2.025, 3.871], [1.877, 5.064, 0.557], [9.598, 4.017, 2.343]], "Si": [[0.982, 6.139, 4.25], [2.211, 4.08, 9.368], [6.186, 2.027, 2.11], [3.693, 1.256, 10.027], [2.621, 9.942, 3.907], [0.22, 6.883, 6.957], [5.584, 6.515, 5.723], [3.673, 8.085, 9.282], [9.019, 7.258, 2.294], [3.171, 9.235, 1.279], [9.621, 3.564, 3.898], [3.671, 7.196, 3.4], [6.23, 2.896, 9.993], [6.34, 6.46, 3.053], [0.441, 1.842, 8.282], [2.823, 7.876, 6.103], [1.691, 6.533, 1.266], [7.346, 9.393, 3.312], [9.506, 6.337, 9.634]]}}, "structure_relaxed_by_dft": {"cubic_cell_side_angstrom": 10.115, "positions_angstrom": {"Al": [[8.067, 7.882, 7.384], [6.476, 9.573, 6.235], [6.444, 3.714, 4.65], [4.85, 5.46, 8.639], [5.371, 1.831, 7.38], [8.288, 4.5, 1.31], [3.178, 0.182, 7.148], [8.221, 0.985, 8.386]], "La": [[0.038, 0.788, 1.623], [0.058, 0.238, 5.474], [3.103, 3.004, 2.509], [6.665, 8.77, 0.096], [7.851, 4.095, 7.408]], "N": [[3.884, 1.422, 8.358], [9.709, 1.069, 9.47], [6.284, 5.555, 4.518], [1.451, 6.772, 5.821], [10.107, 6.88, 1.044], [5.033, 2.011, 0.828], [2.487, 0.656, 1.099], [2.608, 7.749, 0.527], [2.53, 9.447, 5.538], [4.053, 7.088, 5.128], [7.398, 9.565, 7.842], [7.31, 2.955, 1.249], [4.379, 9.469, 0.025], [8.522, 8.907, 2.219], [2.141, 6.374, 3.0], [3.566, 8.828, 2.925], [7.636, 6.177, 2.0], [3.182, 8.371, 7.722], [6.795, 2.095, 8.629]], "O": [[0.623, 4.569, 4.551], [3.233, 4.899, 8.487], [4.789, 6.357, 2.488], [6.035, 3.051, 6.22], [1.083, 9.716, 3.41], [8.846, 6.195, 6.747], [4.989, 7.058, 9.367], [5.561, 2.868, 3.377], [6.555, 7.77, 6.226], [5.91, 4.391, 9.486], [9.749, 8.432, 6.936], [6.577, 0.496, 2.501], [9.234, 2.023, 7.157], [8.222, 7.305, 9.112], [0.563, 6.459, 8.517], [6.348, 8.077, 3.433], [5.048, 0.408, 6.31], [8.214, 3.565, 4.633], [2.818, 2.88, 0.17], [3.096, 1.346, 3.86], [0.996, 3.397, 8.537], [5.605, 5.614, 7.085], [9.709, 6.904, 3.751], [1.454, 0.978, 7.311], [7.616, 9.899, 4.834], [8.844, 4.879, 9.76], [0.11, 2.052, 3.828], [1.846, 5.059, 0.58], [9.637, 4.016, 2.299]], "Si": [[0.958, 6.153, 4.272], [2.212, 4.085, 9.398], [6.172, 2.034, 2.118], [3.678, 1.273, 10.031], [2.641, 9.908, 3.914], [0.208, 6.9, 6.97], [5.577, 6.499, 5.735], [3.691, 8.08, 9.296], [8.998, 7.256, 2.305], [3.195, 9.221, 1.29], [9.638, 3.552, 3.847], [3.672, 7.17, 3.403], [6.24, 2.885, 9.999], [6.346, 6.45, 3.072], [0.45, 1.857, 8.247], [2.827, 7.867, 6.127], [1.673, 6.534, 1.271], [7.319, 9.381, 3.313], [9.476, 6.379, 9.637]]}}, "run_times": ["a learned potential's quench at 7 K/ps in LAMMPS, 4 melts to a run, 4 runs (397 to 402 atoms): 3,137 to 4,922 s each on 4 vCPUs (AMD EPYC, Intel Xeon).", "a learned potential's quench of 6 small cells in LAMMPS (80 atoms): 243 s on 4 vCPUs (AMD EPYC).", "r²SCAN relaxation, 6 runs (80 atoms): 21 to 52 s each on 16 vCPUs (AMD EPYC).", "r²SCAN single point, 6 runs (80 atoms): 7 to 14 s each on 16 vCPUs (AMD EPYC, Intel Xeon).", "HSE06 single point, 6 runs (80 atoms): 12 to 23 s each on 16 vCPUs (AMD EPYC)."]}